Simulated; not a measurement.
{"formula": "NiFe2S4", "space_group": "Fd-3m", "property": "Bader charges", "method": {"name": "r²SCAN, with Bader's analysis of the density", "program": "our DFT code", "known_error": "In our tests on over 100 crystals, our DFT code's and VASP's mean charges of an element differed by 0.01 e in the median, and by about 0.3 e at most, in perchlorates, where our DFT code's match a calculation with all the electrons."}, "notes": ["A Bader charge is not an oxidation state: in a salt it's usually smaller, and in an alloy it also counts how the atoms share the space.", "Our own script averages the atoms' charges, and gives any maximum of the density on a bond between two like atoms of a non-metal or metalloid to those atoms.", "Electrons between the atoms, as in an electride, count as an atom's unless the density has a maximum there.", "The remaining notes are on the crystal's structure and ground state.", "Without a U, r²SCAN can turn an insulating sulfide or selenide with moments into a metal, as r²SCAN did GaV₄S₈ in our tests, though most such metals had no gap in HSE06 either.", "r²SCAN can give a metal moments that are too large, or that the real one lacks, and can choose the wrong order."], "caution": "The crystal's structure or ground state is in some doubt; see the notes after the results.", "values": {"mean_charges_e": {"Ni": 0.54, "Fe": 1.0, "S": -0.63}, "mean_basin_volumes_Å3": {"Ni": 12.2, "Fe": 9.1, "S": 18.5}}, "structure": {"origin_choice": 2, "cell": {"a": 9.416}, "sites": [["Ni", "8a", 0.125, 0.125, 0.125], ["Fe", "16d", 0.5, 0.5, 0.5], ["S", "32e", 0.2565, 0.2565, 0.2565]], "relaxed_in": "r²SCAN", "starting_structure": "a guess, made by putting other elements into another crystal's structure, and relaxing or resizing it with learned potentials"}, "ground_state": {"method": "r²SCAN", "program": "our DFT code", "energy_above_hull_meV_per_atom": 67, "magnetic_order": "antiferromagnetic"}, "notes_on_the_results": {"notes": ["The remaining notes are on the crystal's structure and ground state.", "In its magnetic order, a distortion shifts atoms by up to 0.08 Å, which is averaged out in the structure that is given."]}, "run_times": {"this_property": ["Our DFT code, r²SCAN single point with Bader charges (28 atoms, 216 k-points, spin-polarised): 85 s on 16 vCPUs (AMD EPYC)."]}}